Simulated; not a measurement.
{"material": "Cm B₄C(010) on P6₃/mmc BN(0001)", "family": "junctions of semiconductors and insulators", "design": {"substrate": "BN", "film": "B4C", "fit": 1}, "method": "One abrupt interface between two stoichiometric slabs in vacuum, at 0 K, with the film strained to the substrate. Indices are on the axes of each space group's standard setting. Each crystal was relaxed beforehand in r²SCAN+rVV10 in VASP. The learned potential PET-MAD ranked its faces and endings, and with D3 chose the arrangement, and but for magnetic metals and some other magnets set the film's thinning and inner displacements and each slab's far face, which DFT holds as they are. r²SCAN+rVV10 in our DFT code (PAW, 480 eV, dipole correction) relaxed up to 6 Å on each side of the interface, and the same atoms of each slab alone, for up to three pairs of endings. The values are those of the pair with the highest work of separation less the cost of its two cuts, which is the potential's less what the bare slabs gain in DFT. Band edges are those of the unstrained bulk crystals in HSE06, plus any spin–orbit shift from r²SCAN in VASP, lined up by the atoms' potentials in each slab's middle, and followed to the interface along any field there.", "check_against_measurements": {"summary": "The valence offsets were compared with published measurements on 103 pairs, whatever face was measured, and the conduction offsets on 40, many of them derived from measured gaps. They were 0.91 and 0.93 eV off (root mean square). Half of the valence offsets were within 0.38 eV, but 19 missed by over 1 eV, and the worst by 3.9 eV. Sorted afterwards, those with a face that is said to be made neutral by a partly filled plane, or with a warning of a field, did no better than predicting no change, and those with a gap of over 6 eV were about 1.2 eV off. The work and the dipole are unchecked. About a fifth of the library was added after this comparison: most of its magnets, ordered alloys and semimetals, every crystal of over 24 atoms, and those with Pr, Nd or a noble gas.", "properties": {"valence offset": {"bar": "missed, with a mean error in a change of 0.92 eV, against a bar of 0.35 and 1.76 for predicting no change", "least_change_taken_as_resolved": "0.95 eV"}, "conduction offset": {"bar": "missed, with a mean error in a change of 0.70 eV, against a bar of 0.35 and 1.42 for predicting no change", "least_change_taken_as_resolved": "0.95 eV"}}}, "warnings": ["B₄C is a small ordered cell, which stands for a crystal whose mixed atoms are usually disordered. Its gap and band edges may differ from a random one's by a few tenths of an eV.", "Real boron carbide's gap is much narrower than any ordered cell's.", "Nothing tests how far the two crystals would react in time, or whether this interface could be grown. Other faces, endings or oxygen contents can give very different values."], "caution": "Some of these results are doubtful; see the notes after them.", "substrate": {"formula": "BN", "space_group": "P6_3/mmc", "lattice_lengths_A": [2.502, 2.502, 6.471], "face": "(0001)", "cells_in_the_ending": 1, "outer_planes_before_relaxing": "BN, BN at 3.2 Å", "on_the_relaxed_bare_face": "each element's outermost atom lies at a depth of 0.0 Å for B and 0.0 Å for N", "hse06_gap_eV": 5.52, "r2scan_rvv10_gap_without_spin_orbit_coupling_eV": 4.72, "spin_orbit_coupling_included": false, "bare_ionisation_energy_eV": 6.58, "bare_electron_affinity_eV": 1.07}, "film": {"formula": "B4C", "space_group": "Cm", "lattice_lengths_A": [8.747, 5.592, 5.041], "face": "(010)", "cells_in_the_ending": 1, "outer_planes_before_relaxing": "B, B₂ at 0.5 Å, B at 1.0 Å, B₄C₃ at 1.9 Å (the cut goes through a plane of B₂, and leaves it partly filled, with B)", "on_the_relaxed_bare_face": "each element's outermost atom lies at a depth of 0.0 Å for B and 1.5 Å for C", "note": "The lattice lengths are the unstrained crystal's, and the bare levels the strained film's.", "hse06_gap_eV": 3.78, "r2scan_rvv10_gap_without_spin_orbit_coupling_eV": 3.19, "spin_orbit_coupling_included": false, "bare_ionisation_energy_eV": 6.04, "bare_electron_affinity_eV": 2.26}, "fit": "2 cells of B₄C(010) on 14 of BN(0001), with [001] along [11-20], in 75.9 Å² and 348 atoms; the film is strained by +0.4% and −2.2% in the plane and +0.7% along its normal", "values": {"valence_offset_eV": 0.86, "conduction_offset_eV": -0.87, "work_of_separation_J_per_m2": 0.26, "shortest_distance_across_A": 3.05, "interface_dipole_eV": 0.32, "alignment": "straddling (type I), with the lower conduction edge in B₄C and the higher valence edge in B₄C"}, "standard_errors": {}, "definitions": {"valence_offset_eV": "The film's valence edge less the substrate's.", "conduction_offset_eV": "The film's conduction edge less the substrate's.", "work_of_separation_J_per_m2": "The energy to part the interface into two relaxed slabs, with the film still strained.", "shortest_distance_across_A": "The shortest distance between an atom of the substrate and one of the film.", "interface_dipole_eV": "How far joining raises the film's levels against the substrate's, from where a common vacuum level puts them."}, "search": ["the learned potential PET-MAD, with D3's dispersion, relaxed 32 placings of 2 pairs of endings, and has a work of separation of 0.20 J/m² for this one", "BN ends, before relaxing and in one cell of its face, in BN, BN at 3.2 Å", "B₄C ends, before relaxing and in one cell of its face, in B, B₂ at 0.5 Å, B at 1.0 Å, B₄C₃ at 1.9 Å (the cut goes through a plane of B₂, and leaves it partly filled, with B)"], "other_endings": ["in the same DFT with B₄C ending in B₂, B₂ at 0.5 Å, B₄C₃ at 1.4 Å, B₂ at 2.3 Å, which ranks 0.52 J/m² behind: valence offset +0.89 eV, conduction offset −0.85 eV, dipole +0.33 eV and work of separation 0.21 J/m², with a bare ionisation energy of 6.03 eV for B₄C and B–N nearest across (its joined cell's furthest atom, of N, moved 0.69 Å; less sure, for next to no gap in the joined cell and states deep in a bare slab's gap)"], "bonding": "shortest distance across 3.05 Å (B–B, the film's atom first); contacts within 1.17 times their covalent radii and 0.7 Å of both atoms' shortest: none", "structure": {"cell_A": [[-5.005, 0.0, 0.0], [1.251, -15.169, 0.0], [0.0, 0.0, 50.4]], "symbols": "B N B N B N B N B N B N B N B N B N B N B N B N B N B N B N B N B N B N B N B N B N B N B N B N B N B N B N B N B N B N B N B N B N B N B N B N B N B N B N B N B N B N B N B N B N B N B N B N B N B N B N B N B N B N B N B N B N B N B N B N B N B N B N B N B N B N B N B N B N B N B N B N B N B N B N B N B N B N B N B N B N B N B N B N B B B B B B B B C C C B B B B B B B B B B B B C C C B B B B B B B B B B B B C C C B B B B B B B B B B B B C C C B B B B B B B B B B B B C C C B B B B B B B B B B B B C C C B B B B B B B B B B B B C C C B B B B B B B B B B B B C C C B B B B B B B B B B B B C C C B B B B B B B B B B B B C C C B B B B B B B B B B B B C C C B B B B B B B B B B B B C C C B B B B", "substrate_atoms": 168, "positions_from_the_learned_potential_A": [[-2.49, -11.56, 6.79], [-1.23, -12.28, 6.79], [-1.26, -12.29, 10.11], [-2.51, -11.57, 10.11], [-2.5, -11.56, 13.48], [-1.25, -12.28, 13.48], [-1.25, -12.28, 16.71], [-2.5, -11.56, 16.71], [-2.46, -11.55, 20.07], [-1.21, -12.27, 20.07], [-1.15, -12.27, 23.45], [-2.4, -11.55, 23.45], [-3.74, -9.39, 6.79], [-2.49, -10.11, 6.79], [-2.51, -10.12, 10.11], [-3.76, -9.4, 10.11], [-3.75, -9.39, 13.48], [-2.5, -10.11, 13.48], [-2.5, -10.11, 16.71], [-3.75, -9.39, 16.71], [-3.71, -9.38, 20.07], [-2.46, -10.11, 20.07], [-2.4, -10.1, 23.4], [-3.65, -9.38, 23.4], [0.02, -11.56, 6.79], [-3.74, -12.28, 6.79], [-3.76, -12.29, 10.11], [-0.01, -11.57, 10.11], [-0.0, -11.56, 13.48], [-3.75, -12.28, 13.48], [-3.75, -12.28, 16.71], [-0.0, -11.56, 16.71], [0.04, -11.55, 20.07], [-3.71, -12.27, 20.07], [-3.65, -12.27, 23.46], [0.1, -11.55, 23.46], [-1.23, -9.39, 6.79], [0.02, -10.11, 6.79], [-0.01, -10.12, 10.11], [-1.26, -9.4, 10.11], [-1.25, -9.39, 13.48], [-0.0, -10.11, 13.48], [-0.0, -10.11, 16.71], [-1.25, -9.39, 16.71], [-1.21, -9.38, 20.07], [0.04, -10.11, 20.07], [0.1, -10.1, 23.4], [-1.15, -9.38, 23.34], [-2.49, -7.22, 6.79], [-1.23, -7.95, 6.79], [-1.26, -7.96, 10.11], [-2.51, -7.23, 10.11], [-2.5, -7.22, 13.48], [-1.25, -7.95, 13.48], [-1.25, -7.95, 16.71], [-2.5, -7.22, 16.71], [-2.46, -7.22, 20.07], [-1.21, -7.94, 20.07], [-1.15, -7.94, 23.37], [-2.4, -7.21, 23.38], [-3.74, -5.06, 6.79], [-2.49, -5.78, 6.79], [-2.51, -5.79, 10.11], [-3.76, -5.07, 10.11], [-3.75, -5.06, 13.48], [-2.5, -5.78, 13.48], [-2.5, -5.78, 16.71], [-3.75, -5.06, 16.71], [-3.71, -5.05, 20.07], [-2.46, -5.77, 20.07], [-2.4, -5.77, 23.42], [-3.65, -5.04, 23.43], [0.02, -7.22, 6.79], [-3.74, -7.95, 6.79], [-3.76, -7.96, 10.11], [-0.01, -7.23, 10.11], [-0.0, -7.22, 13.48], [-3.75, -7.95, 13.48], [-3.75, -7.95, 16.71], [-0.0, -7.22, 16.71], [0.04, -7.22, 20.07], [-3.71, -7.94, 20.07], [-3.65, -7.93, 23.39], [0.1, -7.21, 23.37], [-1.23, -5.06, 6.79], [0.02, -5.78, 6.79], [-0.01, -5.79, 10.11], [-1.26, -5.07, 10.11], [-1.25, -5.06, 13.48], [-0.0, -5.78, 13.48], [-0.0, -5.78, 16.71], [-1.25, -5.06, 16.71], [-1.21, -5.05, 20.07], [0.04, -5.77, 20.07], [0.1, -5.77, 23.41], [-1.15, -5.05, 23.43], [-2.49, -2.89, 6.79], [-1.23, -3.61, 6.79], [-1.26, -3.62, 10.11], [-2.51, -2.9, 10.11], [-2.5, -2.89, 13.48], [-1.25, -3.61, 13.48], [-1.25, -3.61, 16.71], [-2.5, -2.89, 16.71], [-2.46, -2.88, 20.07], [-1.21, -3.61, 20.07], [-1.15, -3.6, 23.41], [-2.4, -2.88, 23.38], [-3.74, -0.72, 6.79], [-2.49, -1.44, 6.79], [-2.51, -1.45, 10.11], [-3.76, -0.73, 10.11], [-3.75, -0.72, 13.48], [-2.5, -1.44, 13.48], [-2.5, -1.44, 16.71], [-3.75, -0.72, 16.71], [-3.71, -0.72, 20.07], [-2.46, -1.44, 20.07], [-2.4, -1.43, 23.35], [-3.65, -0.71, 23.37], [0.02, -2.89, 6.79], [-3.74, -3.61, 6.79], [-3.76, -3.62, 10.11], [-0.01, -2.9, 10.11], [-0.0, -2.89, 13.48], [-3.75, -3.61, 13.48], [-3.75, -3.61, 16.71], [-0.0, -2.89, 16.71], [0.04, -2.88, 20.07], [-3.71, -3.61, 20.07], [-3.65, -3.6, 23.41], [0.1, -2.88, 23.4], [-1.23, -0.72, 6.79], [0.02, -1.44, 6.79], [-0.01, -1.45, 10.11], [-1.26, -0.73, 10.11], [-1.25, -0.72, 13.48], [-0.0, -1.44, 13.48], [-0.0, -1.44, 16.71], [-1.25, -0.72, 16.71], [-1.21, -0.72, 20.07], [0.04, -1.44, 20.07], [0.1, -1.43, 23.36], [-1.15, -0.71, 23.32], [-1.23, -13.72, 6.79], [0.02, -14.45, 6.79], [-0.01, -14.46, 10.11], [-1.26, -13.73, 10.11], [-1.25, -13.72, 13.48], [-0.0, -14.45, 13.48], [-0.0, -14.45, 16.71], [-1.25, -13.72, 16.71], [-1.21, -13.72, 20.07], [0.04, -14.44, 20.07], [0.1, -14.44, 23.39], [-1.15, -13.72, 23.41], [-3.74, -13.72, 6.79], [-2.49, -14.45, 6.79], [-2.51, -14.46, 10.11], [-3.76, -13.73, 10.11], [-3.75, -13.72, 13.48], [-2.5, -14.45, 13.48], [-2.5, -14.45, 16.71], [-3.75, -13.72, 16.71], [-3.71, -13.72, 20.07], [-2.46, -14.44, 20.07], [-2.4, -14.44, 23.41], [-3.65, -13.72, 23.43], [-3.32, -11.7, 43.61], [-3.62, -13.21, 43.38], [0.22, -12.09, 42.99], [-3.71, -2.65, 42.86], [-3.71, -0.27, 42.05], [-1.24, -1.56, 41.93], [-2.21, -2.99, 42.05], [-2.24, -12.77, 42.5], [-4.61, -1.63, 42.03], [-0.96, -12.05, 42.11], [-3.09, -14.03, 42.21], [-3.72, -2.88, 41.1], [-2.21, -0.38, 41.14], [-0.25, -12.58, 40.74], [-3.74, -13.52, 40.75], [-2.24, -2.09, 40.58], [-3.69, -1.2, 40.58], [-3.73, -11.78, 40.21], [-0.29, -14.28, 40.21], [-0.88, -4.0, 39.29], [-2.76, -12.99, 39.31], [-3.75, -14.48, 39.29], [-0.49, -1.67, 39.25], [-1.13, -13.05, 39.31], [-4.38, -0.76, 39.24], [-1.56, -2.61, 39.26], [-0.26, -14.29, 38.38], [-3.74, -11.76, 38.38], [-3.67, -1.21, 37.91], [-2.19, -2.1, 37.9], [-3.75, -13.48, 37.87], [-0.23, -12.58, 37.85], [-2.18, -0.38, 37.38], [-3.7, -2.91, 37.38], [-3.71, -0.2, 36.47], [-1.19, -1.61, 36.48], [-2.17, -3.12, 36.47], [-1.96, -13.11, 36.48], [-4.57, -1.68, 36.47], [-0.9, -12.15, 36.47], [-3.12, -13.95, 36.47], [-3.7, -2.91, 35.57], [-2.17, -0.38, 35.57], [-0.23, -12.58, 35.1], [-3.75, -13.48, 35.08], [-2.18, -2.1, 35.05], [-3.67, -1.21, 35.04], [-3.74, -11.76, 34.57], [-0.26, -14.29, 34.56], [-0.89, -3.99, 33.66], [-2.76, -12.99, 33.66], [-3.74, -14.5, 33.66], [-0.4, -1.73, 33.66], [-1.13, -13.06, 33.66], [-4.34, -0.77, 33.66], [-1.56, -2.58, 33.66], [-0.26, -14.29, 32.76], [-3.74, -11.76, 32.75], [-3.67, -1.21, 32.28], [-2.19, -2.1, 32.27], [-3.75, -13.48, 32.24], [-0.23, -12.58, 32.23], [-2.18, -0.38, 31.75], [-3.7, -2.91, 31.75], [-3.69, -0.21, 30.84], [-1.19, -1.61, 30.82], [-2.18, -3.1, 30.85], [-2.06, -13.04, 30.89], [-4.57, -1.66, 30.83], [-0.95, -12.13, 30.9], [-3.13, -13.99, 30.87], [-3.73, -2.91, 29.93], [-2.17, -0.4, 29.93], [-0.25, -12.58, 29.55], [-3.81, -13.47, 29.56], [-2.17, -2.14, 29.38], [-3.69, -1.2, 29.4], [-3.78, -11.76, 28.99], [-0.29, -14.25, 29.02], [-0.91, -4.06, 28.09], [-2.81, -12.93, 28.21], [-3.78, -14.37, 28.08], [-0.69, -1.39, 27.64], [-1.16, -13.0, 28.11], [-4.41, -0.67, 28.03], [-1.53, -2.65, 27.93], [-0.26, -14.01, 27.26], [-3.23, -0.72, 27.15], [-2.05, -1.83, 26.74], [-1.77, -0.31, 26.55], [-3.95, -4.11, 43.61], [-4.24, -5.62, 43.38], [-0.4, -4.5, 42.99], [-3.08, -10.24, 42.86], [-3.09, -7.85, 42.05], [-0.62, -9.14, 41.93], [-1.59, -10.58, 42.05], [-2.87, -5.18, 42.5], [-3.98, -9.21, 42.03], [-1.58, -4.47, 42.11], [-3.72, -6.44, 42.21], [-3.1, -10.46, 41.1], [-1.58, -7.97, 41.14], [-0.87, -4.99, 40.74], [-4.36, -5.93, 40.75], [-1.62, -9.68, 40.58], [-3.06, -8.78, 40.58], [-4.36, -4.19, 40.21], [-0.91, -6.7, 40.21], [-0.25, -11.59, 39.29], [-3.38, -5.41, 39.31], [-4.37, -6.9, 39.29], [0.14, -9.25, 39.25], [-1.76, -5.46, 39.31], [-3.76, -8.34, 39.24], [-0.93, -10.19, 39.26], [-0.89, -6.7, 38.38], [-4.36, -4.17, 38.38], [-3.04, -8.79, 37.91], [-1.56, -9.68, 37.9], [-4.37, -5.89, 37.87], [-0.86, -5.0, 37.85], [-1.55, -7.96, 37.38], [-3.08, -10.5, 37.38], [-3.08, -7.78, 36.47], [-0.57, -9.19, 36.48], [-1.55, -10.7, 36.47], [-2.58, -5.52, 36.48], [-3.94, -9.27, 36.47], [-1.53, -4.56, 36.47], [-3.75, -6.37, 36.47], [-3.07, -10.5, 35.57], [-1.55, -7.96, 35.57], [-0.85, -5.0, 35.1], [-4.38, -5.89, 35.08], [-1.56, -9.68, 35.05], [-3.05, -8.79, 35.04], [-4.37, -4.17, 34.57], [-0.89, -6.7, 34.56], [-0.26, -11.58, 33.66], [-3.38, -5.4, 33.66], [-4.36, -6.91, 33.66], [0.23, -9.32, 33.66], [-1.75, -5.48, 33.66], [-3.72, -8.35, 33.66], [-0.93, -10.16, 33.66], [-0.89, -6.7, 32.76], [-4.36, -4.17, 32.75], [-3.04, -8.79, 32.28], [-1.56, -9.68, 32.27], [-4.37, -5.89, 32.24], [-0.86, -5.0, 32.23], [-1.55, -7.96, 31.75], [-3.08, -10.5, 31.75], [-3.07, -7.8, 30.85], [-0.56, -9.19, 30.82], [-1.56, -10.69, 30.85], [-2.69, -5.45, 30.89], [-3.94, -9.25, 30.83], [-1.57, -4.55, 30.9], [-3.75, -6.4, 30.87], [-3.1, -10.49, 29.93], [-1.54, -7.99, 29.93], [-0.87, -4.99, 29.55], [-4.44, -5.89, 29.56], [-1.55, -9.73, 29.38], [-3.07, -8.79, 29.4], [-4.4, -4.18, 28.99], [-0.91, -6.67, 29.02], [-0.28, -11.64, 28.09], [-3.43, -5.35, 28.21], [-4.4, -6.78, 28.08], [-0.06, -8.97, 27.63], [-1.79, -5.42, 28.11], [-3.78, -8.26, 28.03], [-0.9, -10.24, 27.93], [-0.89, -6.42, 27.26], [-2.6, -8.31, 27.15], [-1.43, -9.42, 26.75], [-1.14, -7.89, 26.55]], "relaxed_positions_A": [[-2.49, -11.56, 6.79], [-1.23, -12.28, 6.79], [-1.26, -12.29, 10.11], [-2.51, -11.57, 10.11], [-2.5, -11.56, 13.48], [-1.25, -12.28, 13.48], [-1.25, -12.28, 16.71], [-2.5, -11.56, 16.71], [-2.51, -11.55, 20.01], [-1.25, -12.27, 20.01], [-1.25, -12.26, 23.31], [-2.51, -11.55, 23.31], [-3.74, -9.39, 6.79], [-2.49, -10.11, 6.79], [-2.51, -10.12, 10.11], [-3.76, -9.4, 10.11], [-3.75, -9.39, 13.48], [-2.5, -10.11, 13.48], [-2.5, -10.11, 16.71], [-3.75, -9.39, 16.71], [-3.76, -9.38, 20.01], [-2.5, -10.11, 20.01], [-2.51, -10.1, 23.28], [-3.76, -9.37, 23.29], [0.02, -11.56, 6.79], [-3.74, -12.28, 6.79], [-3.76, -12.29, 10.11], [-0.01, -11.57, 10.11], [0.0, -11.56, 13.48], [-3.75, -12.28, 13.48], [-3.75, -12.28, 16.71], [0.0, -11.56, 16.71], [-0.0, -11.55, 20.01], [-3.76, -12.27, 20.01], [-3.76, -12.26, 23.31], [-0.01, -11.53, 23.31], [-1.23, -9.39, 6.79], [0.02, -10.11, 6.79], [-0.01, -10.12, 10.11], [-1.26, -9.4, 10.11], [-1.25, -9.39, 13.48], [0.0, -10.11, 13.48], [0.0, -10.11, 16.71], [-1.25, -9.39, 16.71], [-1.26, -9.38, 20.01], [-0.01, -10.1, 20.01], [-0.01, -10.09, 23.28], [-1.27, -9.37, 23.24], [-2.49, -7.22, 6.79], [-1.23, -7.95, 6.79], [-1.26, -7.96, 10.11], [-2.51, -7.23, 10.11], [-2.5, -7.22, 13.48], [-1.25, -7.95, 13.48], [-1.25, -7.95, 16.71], [-2.5, -7.22, 16.71], [-2.51, -7.22, 20.02], [-1.25, -7.93, 20.01], [-1.27, -7.93, 23.28], [-2.52, -7.21, 23.3], [-3.74, -5.06, 6.79], [-2.49, -5.78, 6.79], [-2.51, -5.79, 10.11], [-3.76, -5.07, 10.11], [-3.75, -5.06, 13.48], [-2.5, -5.78, 13.48], [-2.5, -5.78, 16.71], [-3.75, -5.06, 16.71], [-3.76, -5.05, 20.03], [-2.5, -5.77, 20.03], [-2.52, -5.76, 23.34], [-3.77, -5.04, 23.37], [0.02, -7.22, 6.79], [-3.74, -7.95, 6.79], [-3.76, -7.96, 10.11], [-0.01, -7.23, 10.11], [0.0, -7.22, 13.48], [-3.75, -7.95, 13.48], [-3.75, -7.95, 16.71], [0.0, -7.22, 16.71], [-0.0, -7.21, 20.02], [-3.76, -7.94, 20.01], [-3.77, -7.93, 23.29], [-0.02, -7.2, 23.3], [-1.23, -5.06, 6.79], [0.02, -5.78, 6.79], [-0.01, -5.79, 10.11], [-1.26, -5.07, 10.11], [-1.25, -5.06, 13.48], [0.0, -5.78, 13.48], [0.0, -5.78, 16.71], [-1.25, -5.06, 16.71], [-1.25, -5.04, 20.03], [-0.01, -5.77, 20.03], [-0.02, -5.76, 23.35], [-1.27, -5.04, 23.36], [-2.49, -2.89, 6.79], [-1.23, -3.61, 6.79], [-1.26, -3.62, 10.11], [-2.51, -2.9, 10.11], [-2.5, -2.89, 13.48], [-1.25, -3.61, 13.48], [-1.25, -3.61, 16.71], [-2.5, -2.89, 16.71], [-2.51, -2.88, 20.02], [-1.25, -3.6, 20.03], [-1.27, -3.6, 23.36], [-2.52, -2.87, 23.35], [-3.74, -0.72, 6.79], [-2.49, -1.44, 6.79], [-2.51, -1.45, 10.11], [-3.76, -0.73, 10.11], [-3.75, -0.72, 13.48], [-2.5, -1.44, 13.48], [-2.5, -1.44, 16.71], [-3.75, -0.72, 16.71], [-3.76, -0.72, 20.01], [-2.5, -1.43, 20.02], [-2.52, -1.42, 23.3], [-3.77, -0.71, 23.29], [0.02, -2.89, 6.79], [-3.74, -3.61, 6.79], [-3.76, -3.62, 10.11], [-0.01, -2.9, 10.11], [0.0, -2.89, 13.48], [-3.75, -3.61, 13.48], [-3.75, -3.61, 16.71], [0.0, -2.89, 16.71], [0.0, -2.88, 20.02], [-3.75, -3.61, 20.03], [-3.77, -3.59, 23.36], [-0.02, -2.87, 23.35], [-1.23, -0.72, 6.79], [0.02, -1.44, 6.79], [-0.01, -1.45, 10.11], [-1.26, -0.73, 10.11], [-1.25, -0.72, 13.48], [0.0, -1.44, 13.48], [0.0, -1.44, 16.71], [-1.25, -0.72, 16.71], [-1.25, -0.71, 20.01], [-0.0, -1.44, 20.02], [-0.02, -1.43, 23.3], [-1.27, -0.7, 23.25], [-1.23, -13.72, 6.79], [0.02, -14.45, 6.79], [-0.01, -14.46, 10.11], [-1.26, -13.73, 10.11], [-1.25, -13.72, 13.48], [0.0, -14.45, 13.48], [0.0, -14.45, 16.71], [-1.25, -13.72, 16.71], [-1.26, -13.71, 20.01], [-0.0, -14.44, 20.01], [-0.01, -14.43, 23.28], [-1.26, -13.7, 23.29], [-3.74, -13.72, 6.79], [-2.49, -14.45, 6.79], [-2.51, -14.46, 10.11], [-3.76, -13.73, 10.11], [-3.75, -13.72, 13.48], [-2.5, -14.45, 13.48], [-2.5, -14.45, 16.71], [-3.75, -13.72, 16.71], [-3.76, -13.72, 20.01], [-2.5, -14.44, 20.01], [-2.51, -14.43, 23.29], [-3.76, -13.71, 23.3], [-3.31, -11.71, 43.48], [-3.61, -13.21, 43.24], [0.23, -12.09, 42.85], [-3.7, -2.66, 42.72], [-3.71, -0.27, 41.91], [-1.24, -1.56, 41.79], [-2.2, -3.0, 41.91], [-2.23, -12.78, 42.37], [-4.6, -1.64, 41.89], [-0.95, -12.06, 41.97], [-3.08, -14.04, 42.07], [-3.71, -2.88, 40.97], [-2.2, -0.39, 41.0], [-0.24, -12.58, 40.61], [-3.73, -13.53, 40.61], [-2.24, -2.1, 40.44], [-3.68, -1.21, 40.45], [-3.72, -11.79, 40.07], [-0.28, -14.29, 40.07], [-0.87, -4.01, 39.15], [-2.75, -13.0, 39.17], [-3.74, -14.49, 39.15], [-0.48, -1.67, 39.11], [-1.12, -13.05, 39.17], [-4.38, -0.76, 39.1], [-1.55, -2.62, 39.12], [-0.25, -14.3, 38.25], [-3.73, -11.76, 38.24], [-3.66, -1.21, 37.77], [-2.18, -2.11, 37.76], [-3.74, -13.48, 37.73], [-0.22, -12.59, 37.72], [-2.17, -0.39, 37.24], [-3.69, -2.92, 37.24], [-3.7, -0.21, 36.34], [-1.18, -1.62, 36.34], [-2.17, -3.13, 36.34], [-1.95, -13.12, 36.34], [-4.56, -1.69, 36.34], [-0.89, -12.15, 36.34], [-3.11, -13.96, 36.34], [-3.69, -2.92, 35.43], [-2.16, -0.39, 35.43], [-0.22, -12.59, 34.96], [-3.74, -13.48, 34.95], [-2.17, -2.11, 34.91], [-3.66, -1.21, 34.9], [-3.73, -11.76, 34.43], [-0.25, -14.3, 34.43], [-0.88, -4.0, 33.52], [-2.75, -12.99, 33.52], [-3.73, -14.5, 33.52], [-0.39, -1.74, 33.52], [-1.12, -13.07, 33.52], [-4.33, -0.78, 33.52], [-1.55, -2.58, 33.52], [-0.25, -14.3, 32.62], [-3.73, -11.76, 32.62], [-3.66, -1.21, 32.15], [-2.18, -2.11, 32.13], [-3.74, -13.48, 32.1], [-0.22, -12.59, 32.09], [-2.17, -0.39, 31.62], [-3.69, -2.92, 31.61], [-3.68, -0.22, 30.7], [-1.18, -1.63, 30.69], [-2.18, -3.11, 30.71], [-2.06, -13.05, 30.74], [-4.55, -1.69, 30.69], [-0.95, -12.15, 30.76], [-3.12, -14.0, 30.73], [-3.71, -2.91, 29.79], [-2.16, -0.42, 29.79], [-0.24, -12.58, 29.43], [-3.8, -13.47, 29.41], [-2.15, -2.14, 29.25], [-3.68, -1.21, 29.24], [-3.77, -11.77, 28.87], [-0.26, -14.26, 28.91], [-0.88, -4.06, 27.96], [-2.82, -12.93, 28.04], [-3.79, -14.37, 27.92], [-0.6, -1.39, 27.32], [-1.18, -13.0, 27.97], [-4.35, -0.7, 27.84], [-1.49, -2.65, 27.79], [-0.33, -14.07, 27.16], [-3.16, -0.58, 26.94], [-2.03, -1.83, 26.64], [-1.7, -0.36, 26.31], [-3.94, -4.12, 43.48], [-4.23, -5.63, 43.24], [-0.4, -4.51, 42.85], [-3.08, -10.24, 42.72], [-3.08, -7.86, 41.91], [-0.61, -9.15, 41.79], [-1.58, -10.58, 41.91], [-2.86, -5.19, 42.37], [-3.97, -9.22, 41.89], [-1.57, -4.48, 41.97], [-3.71, -6.45, 42.07], [-3.09, -10.47, 40.97], [-1.58, -7.98, 41.0], [-0.86, -5.0, 40.61], [-4.35, -5.94, 40.61], [-1.61, -9.68, 40.44], [-3.05, -8.79, 40.45], [-4.35, -4.2, 40.07], [-0.9, -6.7, 40.07], [-0.24, -11.59, 39.15], [-3.37, -5.41, 39.17], [-4.36, -6.9, 39.15], [0.15, -9.26, 39.11], [-1.75, -5.47, 39.17], [-3.75, -8.35, 39.1], [-0.93, -10.2, 39.12], [-0.88, -6.71, 38.25], [-4.35, -4.18, 38.24], [-3.03, -8.8, 37.77], [-1.55, -9.69, 37.76], [-4.36, -5.9, 37.73], [-0.85, -5.01, 37.72], [-1.54, -7.97, 37.24], [-3.07, -10.5, 37.24], [-3.07, -7.79, 36.34], [-0.56, -9.2, 36.34], [-1.54, -10.71, 36.34], [-2.58, -5.53, 36.34], [-3.93, -9.28, 36.34], [-1.52, -4.57, 36.34], [-3.74, -6.38, 36.34], [-3.07, -10.5, 35.43], [-1.54, -7.97, 35.43], [-0.84, -5.01, 34.96], [-4.37, -5.9, 34.95], [-1.55, -9.69, 34.91], [-3.04, -8.8, 34.9], [-4.36, -4.18, 34.43], [-0.88, -6.71, 34.43], [-0.26, -11.58, 33.52], [-3.37, -5.41, 33.52], [-4.35, -6.92, 33.52], [0.24, -9.32, 33.52], [-1.75, -5.48, 33.52], [-3.71, -8.36, 33.52], [-0.92, -10.17, 33.52], [-0.88, -6.71, 32.62], [-4.35, -4.18, 32.62], [-3.03, -8.8, 32.15], [-1.55, -9.69, 32.13], [-4.36, -5.9, 32.1], [-0.85, -5.01, 32.09], [-1.54, -7.97, 31.62], [-3.07, -10.5, 31.61], [-3.05, -7.8, 30.7], [-0.56, -9.21, 30.69], [-1.55, -10.7, 30.7], [-2.69, -5.46, 30.74], [-3.93, -9.27, 30.69], [-1.58, -4.56, 30.76], [-3.74, -6.41, 30.73], [-3.09, -10.49, 29.79], [-1.53, -8.0, 29.79], [-0.87, -5.0, 29.43], [-4.43, -5.89, 29.41], [-1.52, -9.73, 29.24], [-3.05, -8.8, 29.24], [-4.4, -4.18, 28.87], [-0.89, -6.68, 28.91], [-0.25, -11.64, 27.96], [-3.44, -5.34, 28.05], [-4.41, -6.78, 27.93], [0.02, -8.98, 27.33], [-1.81, -5.41, 27.98], [-3.73, -8.28, 27.84], [-0.86, -10.23, 27.78], [-0.95, -6.48, 27.16], [-2.54, -8.17, 26.94], [-1.41, -9.4, 26.64], [-1.07, -7.93, 26.32]], "largest_force_eV_per_A": 0.236}, "notes_on_the_results": {"warnings": ["Alone, the slab of B₄C has states deep in its gap, as a face that isn't fully reconstructed does. Its bare levels, the dipole and the work may therefore be far from a real surface's, and so may the line-up where the crystals hardly bond."]}, "run_times": ["structure search with the learned potential PET-MAD and D3 (348 atoms): 1,276 s on 16 vCPUs (Intel Xeon).", "r²SCAN+rVV10 potentials and edges of a bulk crystal in our DFT code, 2 runs (4 to 15 atoms): 3 to 5 s each on 16 vCPUs (AMD EPYC).", "HSE06 band edges of a bulk crystal in our DFT code, 2 runs (4 to 15 atoms): 4 to 6 s each on 16 vCPUs (AMD EPYC).", "r²SCAN+rVV10 relaxation of a slab in our DFT code, 5 runs (168 to 348 atoms): 69 to 1,484 s each on 16 vCPUs (AMD EPYC, Intel Xeon).", "r²SCAN+rVV10 single point of a slab in our DFT code, 5 runs (168 to 348 atoms): 48 to 372 s each on 16 vCPUs (Intel Xeon)."]}